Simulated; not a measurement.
{"film": "amorphous InGaZnO₄ of low density (5.53 g/cm³)", "defect": "one added F", "series": "Added F atoms in amorphous InGaZnO₄ of low density (5.53 g/cm³), from site to site", "method": "Plane-wave PAW DFT in our DFT code, at the one k-point (¼, ¼, ¼) and at the film's own fixed lattice. r²SCAN found the structures, with the middle of a smooth cutoff at 330 eV in the searches and then at 540 eV. HSE06, DD-PBE0 and HISS are single points at those structures, at 510 eV. DD-PBE0 has 1/ε∞ = 0.292 of exact exchange, by the film's calculated ε∞, and HISS is a double range-separated hybrid. An even number of electrons was relaxed without spin, and then tested for a lower magnetic state in r²SCAN, but not in the hybrids. \"HSE06, relaxed\" is no single point, but has each structure converged again in HSE06. At each charge DFT relaxed starting structures about the site. Where a first round of those gave a form of the wanted sort, with an even number of electrons, a learned potential proposed more. The lowest form of that sort was taken, which needn't be the lowest in the cell. Where hops were searched, it then settled, step by step, into any lower minimum that it reaches with its charge kept, either over less than 0.2 eV or, if that minimum is no hop away, by a way no higher than its lowest hop. The film wasn't annealed about it. Only the ion F⁻ was searched, between the film's atoms or in the place of an O that it pushes out. The first starts lay within about 3.5 Å of the chosen O, and were followed wherever they relaxed to. A hop moves the defect by over 1.5 Å, or changes which anions are bonded to each other. It keeps its charge all the way, and in r²SCAN has a barrier back of at least 0.15 eV. Ways on which the charge leaves for a band weren't aimed at, and don't count. A move of under 2.5 Å counts only if the ion both loses a metal and gains one. Changing places with an O was hardly searched. A hop may only cross the void that it's in, and leaving that can take several times as much, so the lowest doesn't show how mobile it is. A hop's barrier is r²SCAN's highest saddle over the start, with no zero-point energy or correction for images. Where it has several, those within 0.1 eV of that one were tested too, and some lower ones, as where its prefactor is large. Its rate adds the waiting time over any of them that lengthens the wait by a quarter or more in some method. An untested one may still be the slowest. A rate is along that one way, and counts no time in any minimum but the start. A hop's end may fall further. A single hop may be undone, so these aren't the activation energies of diffusion. Climbing-image nudged elastic bands (NEBs) ran towards the likeliest neighbouring minima. A saddle was sought at each hump, and any that converged was relaxed down both sides, until saddles, or NEBs with no hump, joined the two ends, or a few rounds had run. The lowest hops found are given, with each sort of end in turn. Rates are from harmonic transition-state theory with quantum modes and no thermal expansion, times Skodje and Truhlar's tunnelling factor for a parabolic barrier. A prefactor is one saddle's rate divided by exp(−barrier/kT), so it includes the zero-point energy, which the barrier leaves out. Every method's rate has r²SCAN's prefactor, in which any other mode within 15 cm⁻¹ of zero counts as 15. The modes are the whole cell's, at the lower cutoff. Structures and charges are r²SCAN's. A way that was still unjoined after a few rounds of NEBs was dropped, unless those put it under every joined hop, in which case more were run. In, Ga and Zn count as bonded to O, F or N within 2.65, 2.35 and 2.5 Å, and to Cl within 0.35 more. Two anions are bonded within 2.1 Å, or 2.3 with Cl. A metal's count of O leaves out an added O₂. Its bond to O is broken or made if it passes that length by 0.15 Å on both sides.", "film's_making": "The film is modelled by 8 cubic, periodic and stoichiometric cells of 168 atoms, with no surface and no hydrogen of their own. A learned potential cooled each from a melt, at 10 K/ps from 1,900 to 700 K, in a swollen box that it then released, which left it less dense, with wider voids. r²SCAN relaxed the cells to zero pressure, though a cube keeps a shear stress of about 1 GPa, and aged them: it put a vacancy (neutral, and +2) or a proton at each O, or a hydride beside each metal atom, relaxed, undid that and relaxed again, and kept any form that was over 0.04 eV lower with no O–O or metal–metal bond. A wider search can still find lower ones. A sputtered or ALD film isn't made so, and its structure may differ.", "known_errors": "At 14 sites of seven such defects in two compositions, r²SCAN's search was repeated with about twice the starts and paths. Two, of F and Cl in an O's place, found lower starts and hadn't ended. Of the others' 14 lowest barriers, eight stayed within 0.05 eV, and six fell, by 3 to 23%, so a lower hop is often missed. Converged again in cells four times as large, in r²SCAN at the lower cutoff, 13 barriers moved by 0.06 eV (root mean square; 4% of their mean), and one of them by about 20%. Another, which moves 26 atoms, didn't converge there. At the same structures, 94 r²SCAN barriers, none of them O₂'s, differed in VASP by 0.05 eV (root mean square; 4% of their mean), and the oxide ion's by 9%. Against the RPA at the same structures, 131 barriers of F, Cl, N₂ and the oxide ion differed by 8% in r²SCAN, 4% in HSE06, 5% in DD-PBE0 and 14% in HISS (root mean squares, over their mean of 1.3 eV). These defects' prefactors weren't tested, and nor was the harmonic approximation.", "lab_check": "We know of no measured barrier or rate that is surely this defect's, so these values are unchecked.", "cell": {"atoms": "In24 Ga24 Zn24 O96", "side_Å": 13.09, "film's_density_g/cm³": 5.53}, "site": "cell 5, site 166, an O that was chosen at random, apart from its cell's others", "charges": [{"charge": "−1", "start": {"it_is": "a fluoride ion", "its_anions": [{"atom": "F", "its_metals_(and_how_many_O_each_has)": "Zn at 2.00 Å (3 O), In at 2.06 Å (4 O)", "Bader_charge_e": -0.76}]}, "search": "21 relaxations at neighbouring places, 19 NEBs and 24 saddles, some of which may be the same", "hops": [{"hop": "F moves to another place", "its_move_Å": 3.76, "its_metals": {"kept": "In", "lost": "Zn", "gained": "GaZn"}, "saddles_on_the_way": 2, "film's_change": {"furthest_move": "F by 3.76 Å", "move_over_0.5_Å": "1 F, 1 In, 2 Zn and 3 O", "bonds_broken": "2 In–O and 2 Zn–O", "bonds_made": "3 In–O, 1 Ga–O and 1 Zn–O"}, "saddle": {"its_unstable_mode_moves_most": "F", "its_anions": [{"atom": "F", "its_metals_(and_how_many_O_each_has)": "In at 2.02 Å (3 O), Zn at 2.32 Å (4 O)", "Bader_charge_e": -0.78}], "atoms_within_3.5_Å_of_the_moving_F_xyz": "F 0.00 0.00 0.00; In 0.91 -1.73 -0.54; Zn -0.52 1.45 1.74; Zn -0.66 2.44 -0.72; O -2.06 1.65 0.50; O -0.07 1.60 -2.27; Ga -2.81 0.22 -0.43; O 0.80 2.70 0.66; O 1.77 -1.92 1.25; O -0.64 -2.87 0.41; O 0.86 0.65 2.81; O -2.26 -0.21 -2.10; Zn -1.46 -1.87 -2.47", "imaginary_wavenumber_cm⁻¹": 48}, "end": {"it_is": "a fluoride ion", "its_anions": [{"atom": "F", "its_metals_(and_how_many_O_each_has)": "Zn at 2.05 Å (4 O), In at 2.15 Å (5 O), Ga at 2.27 Å (4 O)", "Bader_charge_e": -0.8}]}, "end_over_the_start_eV": {"r²SCAN": 1.1, "HSE06": 1.27, "DD-PBE0": 1.3, "HISS": 1.4, "HSE06, relaxed": 1.27}, "barrier_eV": {"r²SCAN": 1.6, "HSE06": 1.67, "DD-PBE0": 1.67, "HISS": 1.67, "HSE06, relaxed": 1.68}, "barrier's_range_across_methods": {"eV": 0.08, "percent_of_their_mean": 5}, "zero-point_change_eV": 0.0, "rates": {"100 °C": {"prefactor_THz": 8.7, "log10_of_the_rate_per_second": {"r²SCAN": -8.6, "HSE06": -9.7, "DD-PBE0": -9.6, "HISS": -9.7, "HSE06, relaxed": -9.7}, "range_in_decades": 1.1}, "250 °C": {"prefactor_THz": 9.3, "log10_of_the_rate_per_second": {"r²SCAN": -2.4, "HSE06": -3.1, "DD-PBE0": -3.1, "HISS": -3.2, "HSE06, relaxed": -3.2}, "range_in_decades": 0.8}, "400 °C": {"prefactor_THz": 9.5, "log10_of_the_rate_per_second": {"r²SCAN": 1.0, "HSE06": 0.5, "DD-PBE0": 0.5, "HISS": 0.5, "HSE06, relaxed": 0.4}, "range_in_decades": 0.6}}}, {"hop": "F moves to another place", "its_move_Å": 1.55, "its_metals": {"kept": "Zn", "lost": "In", "gained": "Ga"}, "saddles_on_the_way": 3, "film's_change": {"furthest_move": "O by 1.90 Å", "move_over_0.5_Å": "4 O, 1 F and 5 Zn", "bonds_broken": "2 In–O and 6 Zn–O", "bonds_made": "1 In–O and 6 Zn–O"}, "saddle": {"its_unstable_mode_moves_most": "F", "its_anions": [{"atom": "F", "its_metals_(and_how_many_O_each_has)": "Zn at 1.95 Å (3 O), Zn at 2.26 Å (3 O)", "Bader_charge_e": -0.8}], "atoms_within_3.5_Å_of_the_moving_F_xyz": "F 0.00 0.00 0.00; Zn 1.61 -0.36 -1.04; Zn -1.08 -0.19 -1.98; Ga -0.04 2.44 0.90; O -2.06 -1.37 -0.92; O 1.08 1.43 2.01; O 0.71 0.10 -2.65; In -0.71 -2.75 -0.17; O -0.74 2.81 -0.80; O 1.39 -2.41 -1.27; O 3.06 0.29 -0.08; O -1.82 1.90 1.71; Zn 0.14 0.35 3.29; Ga 2.68 1.69 1.05; O -0.76 -2.68 1.90", "imaginary_wavenumber_cm⁻¹": 104}, "end": {"it_is": "a fluoride ion", "its_anions": [{"atom": "F", "its_metals_(and_how_many_O_each_has)": "Ga at 1.99 Å (5 O), Zn at 2.00 Å (3 O)", "Bader_charge_e": -0.8}]}, "end_over_the_start_eV": {"r²SCAN": 1.37, "HSE06": 1.44, "DD-PBE0": 1.49, "HISS": 1.56, "HSE06, relaxed": 1.44}, "barrier_eV": {"r²SCAN": 1.63, "HSE06": 1.72, "DD-PBE0": 1.77, "HISS": 1.88, "HSE06, relaxed": 1.71}, "barrier's_range_across_methods": {"eV": 0.24, "percent_of_their_mean": 14}, "zero-point_change_eV": -0.07, "other_saddles_that_slow_it": [{"over_r²SCAN's_highest_eV": {"r²SCAN": -0.05, "HSE06": -0.05, "DD-PBE0": -0.05, "HISS": -0.05}, "imaginary_wavenumber_cm⁻¹": 66, "zero-point_change_eV": -0.08, "prefactor_THz": {"100 °C": 790.0, "250 °C": 620.0, "400 °C": 560.0}}], "rates": {"100 °C": {"prefactor_THz": 2500.0, "log10_of_the_rate_per_second": {"r²SCAN": -6.9, "HSE06": -8.0, "DD-PBE0": -8.7, "HISS": -10.2, "HSE06, relaxed": -7.9}, "range_in_decades": 3.3}, "250 °C": {"prefactor_THz": 2000.0, "log10_of_the_rate_per_second": {"r²SCAN": -0.8, "HSE06": -1.6, "DD-PBE0": -2.0, "HISS": -3.1, "HSE06, relaxed": -1.5}, "range_in_decades": 2.4}, "400 °C": {"prefactor_THz": 1800.0, "log10_of_the_rate_per_second": {"r²SCAN": 2.6, "HSE06": 2.0, "DD-PBE0": 1.7, "HISS": 0.8, "HSE06, relaxed": 2.1}, "range_in_decades": 1.8}}, "notes": ["Its prefactor is unusually large, as the modes are much softer at the saddle. The harmonic rate may be too high.", "Its rates count the other saddle given too, while the barrier and the prefactor beside them are those of r²SCAN's highest alone. A height over it is from single points at both saddles, as the search left them, with spin tested only at a narrow gap. Relaxed HSE06 takes HSE06's."]}], "barriers_of_the_other_hops_that_were_found,_in_r²SCAN_at_the_lower_cutoff_eV": [1.89, 1.93]}], "note_on_the_runs": "A run of rough relaxations has up to four, with the time of all and the steps of the longest.", "run_times": ["rough r²SCAN relaxations of a search, in our DFT code, 6 runs (169 atoms): 108 to 1,133 s each on 4 vCPUs (AMD EPYC, Intel Xeon).", "rough r²SCAN bands, with their saddles and descents, in our DFT code, 19 runs (169 atoms): 197 to 12,722 s each on 4 vCPUs (AMD EPYC, Intel Xeon).", "r²SCAN saddle search and single point, in our DFT code, 2 runs (169 atoms): 271 to 512 s each on 8 vCPUs (AMD EPYC, Intel Xeon).", "single points in HSE06, DD-PBE0, HISS, with the search for lower states, in our DFT code, 4 runs (169 atoms): 40 to 74 s each on one H100.", "HSE06 saddle search and single point, in our DFT code, 2 runs (169 atoms): 29 to 39 s each on one H100.", "r²SCAN relaxation and single point, in our DFT code, 2 runs (169 atoms): 371 to 533 s each on 8 vCPUs (Intel Xeon).", "HSE06 relaxation and single point, in our DFT code, 2 runs (169 atoms): 29 to 42 s each on one H100.", "the whole cell's rough r²SCAN force constants, by finite differences, in our DFT code, 4 runs (169 atoms): 220 to 243 s each on one H100.", "single points in r²SCAN, HSE06, DD-PBE0, HISS, with the search for lower states, in our DFT code, 2 runs (169 atoms): 49 to 63 s each on one H100."]}